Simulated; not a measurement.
{"material": "P6₃mc GaN(10-10) on Pnma YAlO₃(110)", "family": "junctions of semiconductors and insulators", "design": {"substrate": "YAlO3", "film": "GaN", "fit": 1}, "method": "One abrupt interface between two stoichiometric slabs in vacuum, at 0 K, with the film strained to the substrate. Indices are on the axes of each space group's standard setting. Each crystal was relaxed beforehand in r²SCAN+rVV10 in VASP. The learned potential PET-MAD ranked its faces and endings, and with D3 chose the arrangement, and but for magnetic metals and some other magnets set the film's thinning and inner displacements and each slab's far face, which DFT holds as they are. r²SCAN+rVV10 in our DFT code (PAW, 480 eV, dipole correction) relaxed up to 6 Å on each side of the interface, and the same atoms of each slab alone, for up to three pairs of endings. The values are those of the pair with the highest work of separation less the cost of its two cuts, which is the potential's less what the bare slabs gain in DFT. Band edges are those of the unstrained bulk crystals in HSE06, plus any spin–orbit shift from r²SCAN in VASP, lined up by the atoms' potentials in each slab's middle, and followed to the interface along any field there.", "check_against_measurements": {"summary": "The valence offsets were compared with published measurements on 103 pairs, whatever face was measured, and the conduction offsets on 40, many of them derived from measured gaps. They were 0.91 and 0.93 eV off (root mean square). Half of the valence offsets were within 0.38 eV, but 19 missed by over 1 eV, and the worst by 3.9 eV. Sorted afterwards, those with a face that is said to be made neutral by a partly filled plane, or with a warning of a field, did no better than predicting no change, and those with a gap of over 6 eV were about 1.2 eV off. The work and the dipole are unchecked. About a fifth of the library was added after this comparison: most of its magnets, ordered alloys and semimetals, every crystal of over 24 atoms, and those with Pr, Nd or a noble gas.", "properties": {"valence offset": {"bar": "missed, with a mean error in a change of 0.92 eV, against a bar of 0.35 and 1.76 for predicting no change", "least_change_taken_as_resolved": "0.95 eV"}, "conduction offset": {"bar": "missed, with a mean error in a change of 0.70 eV, against a bar of 0.35 and 1.42 for predicting no change", "least_change_taken_as_resolved": "0.95 eV"}}}, "warnings": ["Nothing tests how far the two crystals would react in time, or whether this interface could be grown. Other faces, endings or oxygen contents can give very different values."], "caution": "Some of these results are doubtful; see the notes after them.", "substrate": {"formula": "YAlO3", "space_group": "Pnma", "lattice_lengths_A": [5.308, 7.359, 5.168], "face": "(110)", "cells_in_the_ending": 1, "outer_planes_before_relaxing": "O₂, YO at 0.4 Å, Al₂ at 1.2 Å, YO₂ at 2.0 Å (the cut goes through a plane of YO₅, and leaves it partly filled, with O₂)", "on_the_relaxed_bare_face": "each element's outermost atom lies at a depth of 0.0 Å for O, 0.2 Å for Y and 1.1 Å for Al", "hse06_gap_eV": 7.36, "r2scan_rvv10_gap_without_spin_orbit_coupling_eV": 6.24, "spin_orbit_coupling_included": true, "bare_ionisation_energy_eV": 7.78, "bare_electron_affinity_eV": 0.43}, "film": {"formula": "GaN", "space_group": "P6_3mc", "lattice_lengths_A": [3.182, 3.182, 5.183], "face": "(10-10)", "cells_in_the_ending": 1, "outer_planes_before_relaxing": "GaN, GaN at 0.9 Å, GaN at 2.8 Å", "on_the_relaxed_bare_face": "each element's outermost atom lies at a depth of 0.0 Å for N and 0.3 Å for Ga", "note": "The lattice lengths are the unstrained crystal's, and the bare levels the strained film's.", "hse06_gap_eV": 3.2, "r2scan_rvv10_gap_without_spin_orbit_coupling_eV": 2.32, "spin_orbit_coupling_included": true, "bare_ionisation_energy_eV": 6.62, "bare_electron_affinity_eV": 3.42}, "fit": "3 cells of GaN(10-10) on 1 of YAlO₃(110), with [0001] along [001], in 46.9 Å² and 174 atoms; the film is strained by −0.3% and −5.0% in the plane and +1.9% along its normal", "values": {"valence_offset_eV": 1.82, "conduction_offset_eV": -2.34, "work_of_separation_J_per_m2": 2.08, "shortest_distance_across_A": 1.87, "interface_dipole_eV": 0.65, "alignment": "straddling (type I), with the lower conduction edge in GaN and the higher valence edge in GaN"}, "standard_errors": {}, "definitions": {"valence_offset_eV": "The film's valence edge less the substrate's.", "conduction_offset_eV": "The film's conduction edge less the substrate's.", "work_of_separation_J_per_m2": "The energy to part the interface into two relaxed slabs, with the film still strained.", "shortest_distance_across_A": "The shortest distance between an atom of the substrate and one of the film.", "interface_dipole_eV": "How far joining raises the film's levels against the substrate's, from where a common vacuum level puts them."}, "search": ["the learned potential PET-MAD, with D3's dispersion, relaxed 32 placings of 2 pairs of endings, and has a work of separation of 2.10 J/m² for this one", "YAlO₃ ends, before relaxing and in one cell of its face, in O₂, YO at 0.4 Å, Al₂ at 1.2 Å, YO₂ at 2.0 Å (the cut goes through a plane of YO₅, and leaves it partly filled, with O₂)", "GaN ends, before relaxing and in one cell of its face, in GaN, GaN at 0.9 Å, GaN at 2.8 Å"], "other_endings": ["in the same DFT with YAlO₃ ending in YO, O₂ at 0.5 Å, Al₂ at 1.3 Å, YO₂ at 2.1 Å (the cut goes through a plane of Y₂O₄, and leaves it partly filled, with YO₂), which ranks 0.63 J/m² behind: valence offset +2.84 eV, conduction offset −1.31 eV, dipole +2.09 eV and work of separation 1.50 J/m², with a bare ionisation energy of 7.38 eV for YAlO₃ and Ga–O nearest across (its joined cell's furthest atom, of O, moved 1.09 Å; less sure, for the start of a reaction or of mixing)"], "bonding": "shortest distance across 1.87 Å (Ga–O, the film's atom first); contacts within 1.17 times their covalent radii and 0.7 Å of both atoms' shortest: Ga–O 6.4 per nm² at 1.87–1.93 Å, N–Al 2.1 per nm² at 1.92 Å, N–Y 4.3 per nm² at 2.20–2.84 Å", "structure": {"cell_A": [[5.168, 0.0, 0.0], [0.0, 9.073, 0.0], [0.0, 0.0, 51.84]], "symbols": "O O Y O Al Al O Y O O O O Y O Al Al O Y O O O O Y O Al Al O Y O O O O Y O Al Al O Y O O O O Y O Al Al O Y O O O O Y O Al Al O Y O O O O Y O Al Al O Y O O O O Y O Al Al O Y O O O O Y O Al Al O Y O O Ga N Ga N Ga N Ga N Ga N Ga N Ga N Ga N Ga N Ga N Ga N Ga N Ga N Ga N Ga N Ga N Ga N Ga N Ga N Ga N Ga N Ga N Ga N Ga N Ga N Ga N Ga N Ga N Ga N Ga N Ga N Ga N Ga N Ga N Ga N Ga N Ga N Ga N Ga N Ga N Ga N Ga N", "substrate_atoms": 90, "positions_from_the_learned_potential_A": [[2.15, 6.54, 6.6], [4.31, 8.33, 6.82], [0.05, 6.35, 6.81], [4.18, 4.31, 6.84], [0.05, 3.44, 7.92], [2.79, 7.78, 7.69], [1.38, 2.34, 8.16], [0.0, 0.43, 8.48], [0.61, 4.95, 8.69], [3.74, 6.67, 8.8], [1.11, 7.57, 8.76], [2.96, 0.23, 8.8], [2.78, 4.7, 8.72], [4.06, 2.68, 9.05], [2.51, 1.8, 9.72], [0.07, 6.34, 9.85], [1.03, 0.92, 10.5], [2.52, 8.02, 10.67], [2.13, 3.39, 10.67], [4.14, 5.14, 10.86], [1.53, 6.01, 10.94], [4.73, 7.77, 10.98], [5.09, 3.11, 11.13], [3.63, 1.17, 11.24], [5.16, 0.24, 11.95], [2.58, 4.79, 11.9], [1.52, 8.41, 12.65], [0.06, 6.43, 12.8], [0.43, 1.8, 12.94], [3.65, 3.61, 13.02], [1.07, 4.4, 13.03], [3.01, 6.21, 13.12], [2.64, 1.57, 13.25], [4.1, 8.67, 13.4], [2.58, 7.76, 14.1], [0.0, 3.23, 14.1], [1.07, 6.86, 14.8], [2.52, 4.88, 14.96], [2.15, 0.25, 15.09], [4.1, 2.06, 15.18], [1.52, 2.85, 15.18], [4.74, 4.65, 15.27], [5.11, 0.02, 15.4], [3.65, 7.11, 15.55], [0.0, 6.21, 16.26], [2.58, 1.67, 16.26], [1.52, 5.31, 16.96], [0.06, 3.33, 17.11], [0.43, 7.77, 17.24], [3.65, 0.5, 17.33], [1.07, 1.29, 17.33], [3.01, 3.1, 17.42], [2.64, 7.54, 17.56], [4.1, 5.56, 17.71], [2.58, 4.66, 18.41], [0.0, 0.12, 18.41], [1.07, 3.75, 19.11], [2.52, 1.78, 19.26], [2.15, 6.22, 19.39], [4.1, 8.02, 19.48], [1.52, 8.81, 19.49], [4.74, 1.55, 19.57], [5.11, 5.99, 19.71], [3.65, 4.01, 19.86], [0.0, 3.09, 20.56], [2.59, 7.65, 20.65], [1.59, 2.23, 21.19], [0.09, 0.26, 21.41], [0.37, 4.66, 21.5], [3.63, 6.43, 21.69], [0.99, 7.31, 21.7], [3.08, 9.02, 21.84], [2.58, 4.42, 21.76], [4.19, 2.41, 22.04], [2.65, 1.56, 22.71], [5.12, 6.05, 22.69], [1.13, 0.74, 23.31], [2.26, 7.91, 23.91], [2.2, 3.15, 23.54], [4.12, 4.79, 23.97], [1.46, 5.69, 23.58], [4.62, 7.47, 24.42], [0.05, 2.62, 24.09], [3.76, 0.96, 24.37], [4.76, 8.99, 25.44], [2.42, 4.62, 24.64], [1.34, 8.97, 25.75], [5.13, 5.69, 25.76], [1.3, 3.76, 25.76], [2.27, 6.18, 25.76], [4.96, 7.93, 44.93], [1.57, 7.93, 45.24], [2.18, 6.42, 44.33], [4.11, 6.42, 44.22], [4.8, 6.42, 42.35], [1.55, 6.42, 42.43], [2.18, 4.9, 41.45], [4.12, 4.9, 41.41], [4.78, 7.93, 39.59], [1.54, 7.93, 39.61], [2.19, 6.42, 38.63], [4.13, 6.42, 38.61], [4.78, 6.42, 36.79], [1.54, 6.42, 36.8], [2.19, 4.9, 35.82], [4.13, 4.91, 35.8], [4.78, 7.93, 33.98], [1.54, 7.93, 34.0], [2.19, 6.42, 33.01], [4.13, 6.42, 32.99], [4.79, 6.43, 31.19], [1.55, 6.42, 31.21], [2.19, 4.89, 30.27], [4.12, 4.89, 30.29], [4.84, 7.99, 28.43], [1.6, 7.94, 28.44], [2.39, 6.41, 27.63], [4.26, 6.42, 27.63], [4.96, 1.88, 44.93], [1.57, 1.88, 45.24], [2.18, 0.37, 44.33], [4.11, 0.37, 44.22], [4.8, 0.37, 42.35], [1.55, 0.37, 42.43], [2.18, 7.93, 41.45], [4.12, 7.93, 41.41], [4.78, 1.88, 39.59], [1.54, 1.88, 39.61], [2.19, 0.37, 38.63], [4.13, 0.37, 38.61], [4.78, 0.37, 36.79], [1.54, 0.37, 36.8], [2.19, 7.93, 35.82], [4.13, 7.93, 35.8], [4.78, 1.88, 33.98], [1.54, 1.88, 34.0], [2.19, 0.37, 33.01], [4.13, 0.37, 32.99], [4.78, 0.41, 31.16], [1.55, 0.4, 31.19], [2.22, 7.95, 30.26], [4.15, 7.96, 30.23], [4.74, 1.91, 28.14], [1.52, 1.86, 28.27], [2.2, 0.32, 27.35], [4.13, 0.28, 27.21], [4.96, 4.91, 44.93], [1.57, 4.9, 45.24], [2.18, 3.39, 44.33], [4.11, 3.39, 44.22], [4.8, 3.39, 42.35], [1.55, 3.39, 42.43], [2.18, 1.88, 41.45], [4.12, 1.88, 41.41], [4.78, 4.91, 39.59], [1.54, 4.91, 39.61], [2.19, 3.39, 38.63], [4.13, 3.4, 38.61], [4.78, 3.39, 36.79], [1.54, 3.39, 36.8], [2.19, 1.88, 35.82], [4.13, 1.88, 35.8], [4.78, 4.91, 33.98], [1.54, 4.91, 34.0], [2.19, 3.39, 33.01], [4.13, 3.4, 32.99], [4.77, 3.34, 31.17], [1.54, 3.35, 31.19], [2.18, 1.87, 30.14], [4.13, 1.88, 30.07], [4.77, 4.82, 28.51], [1.55, 4.89, 28.45], [2.2, 3.42, 27.43], [4.09, 3.5, 27.23]], "relaxed_positions_A": [[2.15, 6.54, 6.6], [4.31, 8.33, 6.82], [0.05, 6.35, 6.81], [4.18, 4.31, 6.84], [0.05, 3.44, 7.92], [2.79, 7.78, 7.69], [1.38, 2.34, 8.16], [0.0, 0.43, 8.48], [0.61, 4.95, 8.69], [3.74, 6.67, 8.8], [1.11, 7.57, 8.76], [2.96, 0.23, 8.8], [2.78, 4.7, 8.72], [4.06, 2.68, 9.05], [2.51, 1.8, 9.72], [0.07, 6.34, 9.85], [1.03, 0.92, 10.5], [2.52, 8.02, 10.67], [2.13, 3.39, 10.67], [4.14, 5.14, 10.86], [1.53, 6.01, 10.94], [4.73, 7.77, 10.98], [5.09, 3.11, 11.13], [3.63, 1.17, 11.24], [5.16, 0.24, 11.95], [2.58, 4.79, 11.9], [1.52, 8.41, 12.65], [0.06, 6.43, 12.8], [0.43, 1.8, 12.94], [3.65, 3.61, 13.02], [1.07, 4.4, 13.03], [3.01, 6.21, 13.12], [2.64, 1.57, 13.25], [4.1, 8.67, 13.4], [2.58, 7.76, 14.1], [0.0, 3.23, 14.1], [1.07, 6.86, 14.8], [2.52, 4.88, 14.96], [2.15, 0.25, 15.09], [4.1, 2.06, 15.18], [1.52, 2.85, 15.18], [4.74, 4.65, 15.27], [5.11, 0.02, 15.4], [3.65, 7.11, 15.55], [0.0, 6.21, 16.26], [2.58, 1.67, 16.26], [1.52, 5.31, 16.96], [0.06, 3.33, 17.11], [0.43, 7.77, 17.24], [3.65, 0.5, 17.33], [1.07, 1.29, 17.33], [3.01, 3.1, 17.42], [2.64, 7.54, 17.56], [4.1, 5.56, 17.71], [2.58, 4.66, 18.41], [0.0, 0.12, 18.41], [1.07, 3.75, 19.11], [2.52, 1.78, 19.26], [2.15, 6.22, 19.39], [4.1, 8.02, 19.48], [1.52, 8.81, 19.49], [4.74, 1.55, 19.57], [5.11, 5.99, 19.71], [3.65, 4.01, 19.86], [0.0, 3.09, 20.55], [2.59, 7.65, 20.64], [1.58, 2.23, 21.2], [0.09, 0.26, 21.41], [0.37, 4.65, 21.51], [3.63, 6.44, 21.7], [0.99, 7.3, 21.7], [3.08, 9.02, 21.84], [2.57, 4.42, 21.75], [4.18, 2.41, 22.03], [2.65, 1.55, 22.71], [5.11, 6.05, 22.68], [1.13, 0.74, 23.32], [2.27, 7.9, 23.9], [2.2, 3.15, 23.54], [4.11, 4.8, 23.97], [1.45, 5.69, 23.59], [4.61, 7.47, 24.43], [0.06, 2.63, 24.05], [3.78, 0.97, 24.36], [4.77, 9.0, 25.43], [2.41, 4.62, 24.65], [1.35, 8.96, 25.75], [5.12, 5.68, 25.76], [1.3, 3.75, 25.76], [2.27, 6.16, 25.77], [4.97, 7.93, 44.94], [1.58, 7.93, 45.26], [2.2, 6.42, 44.35], [4.12, 6.42, 44.24], [4.81, 6.42, 42.37], [1.56, 6.42, 42.44], [2.19, 4.91, 41.46], [4.13, 4.91, 41.43], [4.79, 7.93, 39.61], [1.56, 7.93, 39.63], [2.2, 6.42, 38.64], [4.14, 6.42, 38.63], [4.79, 6.42, 36.8], [1.56, 6.42, 36.82], [2.2, 4.91, 35.84], [4.14, 4.91, 35.82], [4.79, 7.93, 34.0], [1.56, 7.93, 34.01], [2.2, 6.42, 33.03], [4.14, 6.42, 33.01], [4.8, 6.44, 31.21], [1.56, 6.43, 31.22], [2.2, 4.89, 30.29], [4.13, 4.89, 30.31], [4.85, 7.99, 28.44], [1.61, 7.94, 28.45], [2.4, 6.41, 27.64], [4.27, 6.42, 27.65], [4.97, 1.88, 44.94], [1.58, 1.88, 45.26], [2.2, 0.37, 44.35], [4.12, 0.37, 44.24], [4.81, 0.37, 42.37], [1.56, 0.37, 42.44], [2.19, 7.93, 41.46], [4.13, 7.93, 41.43], [4.79, 1.88, 39.61], [1.56, 1.88, 39.63], [2.2, 0.37, 38.64], [4.14, 0.37, 38.63], [4.79, 0.37, 36.8], [1.56, 0.37, 36.82], [2.2, 7.93, 35.84], [4.14, 7.93, 35.82], [4.79, 1.88, 34.0], [1.56, 1.88, 34.01], [2.2, 0.37, 33.03], [4.14, 0.37, 33.01], [4.79, 0.41, 31.18], [1.56, 0.4, 31.2], [2.23, 7.95, 30.27], [4.16, 7.96, 30.24], [4.74, 1.91, 28.14], [1.52, 1.86, 28.28], [2.21, 0.32, 27.36], [4.14, 0.29, 27.21], [4.97, 4.91, 44.94], [1.58, 4.9, 45.26], [2.2, 3.39, 44.35], [4.12, 3.39, 44.24], [4.81, 3.39, 42.37], [1.56, 3.39, 42.44], [2.19, 1.88, 41.46], [4.13, 1.88, 41.43], [4.79, 4.91, 39.61], [1.56, 4.91, 39.63], [2.2, 3.39, 38.64], [4.14, 3.4, 38.63], [4.79, 3.4, 36.8], [1.56, 3.39, 36.82], [2.2, 1.88, 35.84], [4.14, 1.88, 35.82], [4.79, 4.91, 34.0], [1.56, 4.91, 34.01], [2.2, 3.39, 33.03], [4.14, 3.4, 33.01], [4.78, 3.34, 31.19], [1.55, 3.35, 31.2], [2.2, 1.87, 30.15], [4.14, 1.88, 30.08], [4.78, 4.83, 28.53], [1.55, 4.9, 28.47], [2.2, 3.42, 27.43], [4.09, 3.51, 27.27]], "largest_force_eV_per_A": 0.012}, "notes_on_the_results": {"warnings": ["YAlO₃'s bare levels, and so the dipole, are those of its partly filled plane, and may be far from a real surface's. So may the line-up, where the crystals hardly bond."]}, "run_times": ["structure search with the learned potential PET-MAD and D3 (174 atoms): 363 s on 16 vCPUs (AMD EPYC).", "r²SCAN+rVV10 potentials and edges of a bulk crystal in our DFT code, 2 runs (4 to 20 atoms): 6 to 11 s each on 16 vCPUs (AMD EPYC, Intel Xeon).", "HSE06 band edges of a bulk crystal in our DFT code, 2 runs (4 to 20 atoms): 8 to 9 s each on 16 vCPUs (AMD EPYC, Intel Xeon).", "r²SCAN+rVV10 relaxation of a slab in our DFT code, 5 runs (84 to 174 atoms): 70 to 790 s each on 16 vCPUs (Intel Xeon).", "r²SCAN+rVV10 single point of a slab in our DFT code, 5 runs (84 to 174 atoms): 68 to 409 s each on 16 vCPUs (Intel Xeon)."]}